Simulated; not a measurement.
{"material": "C2/c Y₂MoO₆(100) on I4₁/a SrMoO₄(001)", "family": "junctions of semiconductors and insulators", "design": {"substrate": "SrMoO4", "film": "Y2MoO6", "fit": 1}, "method": "One abrupt interface between two stoichiometric slabs in vacuum, at 0 K, with the film strained to the substrate. Indices are on the axes of each space group's standard setting. Each crystal was relaxed beforehand in r²SCAN+rVV10 in VASP. The learned potential PET-MAD ranked its faces and endings, and with D3 chose the arrangement, and but for magnetic metals and some other magnets set the film's thinning and inner displacements and each slab's far face, which DFT holds as they are. r²SCAN+rVV10 in our DFT code (PAW, 480 eV, dipole correction) relaxed up to 6 Å on each side of the interface, and the same atoms of each slab alone, for up to three pairs of endings. The values are those of the pair with the highest work of separation less the cost of its two cuts, which is the potential's less what the bare slabs gain in DFT. Band edges are those of the unstrained bulk crystals in HSE06, plus any spin–orbit shift from r²SCAN in VASP, lined up by the atoms' potentials in each slab's middle, and followed to the interface along any field there.", "check_against_measurements": {"summary": "The valence offsets were compared with published measurements on 103 pairs, whatever face was measured, and the conduction offsets on 40, many of them derived from measured gaps. They were 0.91 and 0.93 eV off (root mean square). Half of the valence offsets were within 0.38 eV, but 19 missed by over 1 eV, and the worst by 3.9 eV. Sorted afterwards, those with a face that is said to be made neutral by a partly filled plane, or with a warning of a field, did no better than predicting no change, and those with a gap of over 6 eV were about 1.2 eV off. The work and the dipole are unchecked. About a fifth of the library was added after this comparison: most of its magnets, ordered alloys and semimetals, every crystal of over 24 atoms, and those with Pr, Nd or a noble gas.", "properties": {"valence offset": {"bar": "missed, with a mean error in a change of 0.92 eV, against a bar of 0.35 and 1.76 for predicting no change", "least_change_taken_as_resolved": "0.95 eV"}, "conduction offset": {"bar": "missed, with a mean error in a change of 0.70 eV, against a bar of 0.35 and 1.42 for predicting no change", "least_change_taken_as_resolved": "0.95 eV"}}}, "known_limit": "Our DFT code often warns that a k-mesh, which is shifted off Γ, lacks the crystal's symmetry. For 107 bulk crystals with that warning, the HSE06 gaps were within 0.1 eV of VASP's. Its effect on the slabs is untested.", "warnings": ["Only those faces of Y₂MoO₆ that have small cells were tried, so it may have one of lower energy.", "Nothing tests how far the two crystals would react in time, or whether this interface could be grown. Other faces, endings or oxygen contents can give very different values."], "caution": "Some of these results are doubtful; see the notes after them.", "substrate": {"formula": "SrMoO4", "space_group": "I4_1/a", "lattice_lengths_A": [5.392, 5.392, 11.893], "face": "(001)", "cells_in_the_ending": 1, "outer_planes_before_relaxing": "O₂, SrMo at 1.0 Å, O₂ at 2.0 Å, O₂ at 3.0 Å", "on_the_relaxed_bare_face": "each element's outermost atom lies at a depth of 0.0 Å for O, 1.0 Å for Sr and 1.0 Å for Mo", "hse06_gap_eV": 5.18, "r2scan_rvv10_gap_without_spin_orbit_coupling_eV": 4.1, "spin_orbit_coupling_included": true, "bare_ionisation_energy_eV": 8.21, "bare_electron_affinity_eV": 3.02}, "film": {"formula": "Y2MoO6", "space_group": "C2/c", "lattice_lengths_A": [16.307, 10.98, 5.335], "face": "(100)", "cells_in_the_ending": 1, "outer_planes_before_relaxing": "O₄, Y₂Mo₂ at 1.1 Å, O₄ at 2.1 Å, O₄ at 2.5 Å", "on_the_relaxed_bare_face": "each element's outermost atom lies at a depth of 0.0 Å for O, 1.1 Å for Mo and 1.3 Å for Y", "note": "The lattice lengths are the unstrained crystal's, and the bare levels the strained film's.", "hse06_gap_eV": 3.33, "r2scan_rvv10_gap_without_spin_orbit_coupling_eV": 2.3, "spin_orbit_coupling_included": true, "bare_ionisation_energy_eV": 6.95, "bare_electron_affinity_eV": 3.62}, "fit": "1 cell of Y₂MoO₆(100) on 2 of SrMoO₄(001), with [001] along [100], in 58.1 Å² and 192 atoms; the film is strained by +1.1% and −1.8% in the plane and +0.4% along its normal", "values": {"valence_offset_eV": 1.27, "conduction_offset_eV": -0.58, "work_of_separation_J_per_m2": 1.02, "shortest_distance_across_A": 2.31, "interface_dipole_eV": 0.02, "alignment": "straddling (type I), with the lower conduction edge in Y₂MoO₆ and the higher valence edge in Y₂MoO₆"}, "standard_errors": {}, "definitions": {"valence_offset_eV": "The film's valence edge less the substrate's.", "conduction_offset_eV": "The film's conduction edge less the substrate's.", "work_of_separation_J_per_m2": "The energy to part the interface into two relaxed slabs, with the film still strained.", "shortest_distance_across_A": "The shortest distance between an atom of the substrate and one of the film.", "interface_dipole_eV": "How far joining raises the film's levels against the substrate's, from where a common vacuum level puts them."}, "search": ["the learned potential PET-MAD, with D3's dispersion, relaxed 32 placings, and has a work of separation of 1.01 J/m² for this one", "SrMoO₄ ends, before relaxing and in one cell of its face, in O₂, SrMo at 1.0 Å, O₂ at 2.0 Å, O₂ at 3.0 Å", "Y₂MoO₆ ends, before relaxing and in one cell of its face, in O₄, Y₂Mo₂ at 1.1 Å, O₄ at 2.1 Å, O₄ at 2.5 Å"], "other_endings": [], "bonding": "shortest distance across 2.31 Å (Y–O, the film's atom first); contacts within 1.17 times their covalent radii and 0.7 Å of both atoms' shortest: Y–O 6.9 per nm² at 2.31–2.70 Å, O–Sr 6.9 per nm² at 2.46–2.70 Å, O–Mo 1.7 per nm² at 2.55 Å", "structure": {"cell_A": [[5.392, 0.0, 0.0], [0.0, 10.783, 0.0], [0.0, 0.0, 57.6]], "symbols": "O O Sr Mo O O O O Sr Mo O O O O Sr Mo O O O O Sr Mo O O O O Sr Mo O O O O Sr Mo O O O O Sr Mo O O O O Sr Mo O O O O Sr Mo O O O O Sr Mo O O O O Sr Mo O O O O Sr Mo O O O O Sr Mo O O O O Sr Mo O O O O O O Y Y Mo Mo O O O O O O O O Y Y Y Y O O O O O O O O Mo Mo Y Y O O O O O O O O Y Y Mo Mo O O O O O O O O Y Y Y Y O O O O O O O O Mo Mo Y Y O O O O O O O O Y Y Mo Mo O O O O O O O O Y Y Y Y O O O O O O O O Mo Mo Y Y O O O O", "substrate_atoms": 84, "positions_from_the_learned_potential_A": [[0.83, 4.21, 7.02], [4.55, 1.18, 7.02], [2.69, 2.7, 7.99], [5.39, 5.39, 8.01], [4.1, 4.54, 8.93], [1.29, 0.85, 8.93], [1.27, 3.49, 9.95], [4.12, 1.9, 9.95], [2.69, 5.39, 10.91], [5.39, 2.7, 10.9], [4.63, 3.95, 11.89], [0.76, 1.44, 11.89], [3.46, 1.42, 12.91], [1.93, 3.97, 12.91], [5.39, 5.39, 13.89], [2.7, 2.7, 13.89], [1.42, 1.93, 14.87], [3.97, 3.46, 14.87], [3.97, 0.76, 15.89], [1.42, 4.63, 15.89], [5.39, 2.7, 16.87], [2.7, 5.39, 16.87], [1.93, 1.27, 17.85], [3.46, 4.12, 17.85], [0.76, 4.12, 18.86], [4.63, 1.27, 18.86], [2.7, 2.7, 19.84], [5.39, 5.39, 19.84], [4.12, 4.63, 20.82], [1.27, 0.76, 20.82], [1.31, 3.39, 21.83], [4.04, 1.95, 21.92], [2.71, 5.42, 22.73], [5.39, 2.71, 22.81], [4.75, 4.06, 23.73], [0.64, 1.48, 23.91], [3.03, 1.52, 25.39], [2.29, 4.18, 24.82], [5.35, 10.71, 25.94], [2.35, 2.99, 26.1], [0.63, 3.28, 26.65], [3.43, 3.72, 27.34], [0.83, 9.61, 7.02], [4.55, 6.58, 7.02], [2.69, 8.09, 7.99], [5.39, 0.0, 8.01], [4.1, 9.93, 8.93], [1.29, 6.24, 8.93], [1.27, 8.88, 9.95], [4.12, 7.3, 9.95], [2.69, 0.0, 10.91], [5.39, 8.09, 10.9], [4.63, 9.35, 11.89], [0.76, 6.83, 11.89], [3.46, 6.82, 12.91], [1.93, 9.36, 12.91], [5.39, 10.78, 13.89], [2.7, 8.09, 13.89], [1.42, 7.33, 14.87], [3.97, 8.85, 14.87], [3.97, 6.15, 15.89], [1.42, 10.02, 15.89], [5.39, 8.09, 16.87], [2.7, 10.78, 16.87], [1.93, 6.66, 17.85], [3.46, 9.51, 17.85], [0.76, 9.51, 18.86], [4.63, 6.66, 18.86], [2.7, 8.09, 19.84], [5.39, 10.78, 19.84], [4.12, 10.02, 20.82], [1.27, 6.15, 20.82], [1.28, 8.86, 21.91], [4.23, 7.35, 21.81], [2.61, 0.03, 22.92], [5.39, 8.12, 22.9], [4.58, 9.47, 23.74], [0.86, 6.85, 23.85], [3.63, 6.94, 24.47], [1.68, 9.22, 24.84], [5.31, 5.48, 25.7], [2.64, 7.9, 25.6], [1.97, 6.62, 26.71], [3.82, 8.74, 26.5], [5.14, 9.25, 50.58], [2.44, 10.12, 50.58], [1.49, 7.12, 50.5], [4.19, 1.47, 50.5], [2.93, 5.77, 49.32], [0.23, 2.82, 49.32], [0.54, 8.24, 49.48], [3.24, 0.35, 49.48], [4.57, 7.29, 48.68], [1.87, 1.3, 48.68], [4.45, 4.46, 48.48], [1.75, 4.13, 48.49], [1.31, 9.31, 48.21], [4.01, 10.06, 48.21], [1.91, 6.79, 47.86], [4.6, 1.79, 47.87], [3.08, 3.1, 46.91], [0.38, 5.49, 46.91], [3.11, 8.32, 46.94], [0.42, 0.27, 46.94], [1.67, 1.74, 45.79], [4.36, 6.84, 45.79], [2.2, 9.99, 45.66], [4.9, 9.38, 45.66], [4.47, 4.1, 45.52], [1.78, 4.49, 45.52], [4.25, 1.26, 45.28], [1.56, 7.32, 45.28], [2.85, 0.42, 44.52], [0.15, 8.16, 44.52], [0.55, 3.04, 44.29], [3.24, 5.54, 44.29], [1.61, 1.09, 43.36], [4.3, 7.49, 43.35], [3.68, 10.24, 43.25], [0.98, 9.13, 43.25], [2.36, 3.74, 42.81], [5.05, 4.84, 42.81], [4.42, 2.1, 42.7], [1.73, 6.48, 42.7], [0.09, 0.15, 41.77], [2.79, 8.43, 41.77], [3.19, 2.77, 41.54], [0.49, 5.81, 41.54], [1.78, 1.93, 40.77], [4.48, 6.65, 40.78], [1.56, 9.9, 40.56], [4.26, 9.47, 40.57], [3.83, 3.96, 40.38], [1.14, 4.62, 40.38], [4.37, 1.44, 40.28], [1.68, 7.15, 40.28], [0.26, 8.52, 39.14], [2.96, 0.06, 39.14], [0.26, 2.83, 39.14], [2.96, 5.75, 39.14], [4.23, 7.15, 38.0], [1.54, 1.44, 38.0], [4.78, 4.62, 37.9], [2.08, 3.96, 37.91], [1.66, 9.47, 37.72], [4.36, 9.89, 37.72], [1.44, 6.66, 37.51], [4.14, 1.93, 37.51], [0.04, 5.81, 36.74], [2.73, 2.77, 36.75], [3.13, 8.43, 36.52], [0.43, 0.15, 36.52], [4.19, 6.48, 35.58], [1.49, 2.1, 35.58], [0.87, 4.84, 35.47], [3.56, 3.74, 35.48], [4.94, 9.13, 35.03], [2.24, 10.23, 35.03], [1.61, 7.49, 34.93], [4.31, 1.09, 34.93], [2.67, 5.54, 33.99], [5.37, 3.04, 33.99], [0.37, 8.16, 33.76], [3.07, 0.42, 33.77], [4.39, 7.28, 33.01], [1.68, 1.28, 33.0], [4.13, 4.48, 32.8], [1.42, 4.1, 32.77], [1.01, 9.38, 32.61], [3.71, 9.99, 32.61], [1.58, 6.85, 32.51], [4.27, 1.73, 32.53], [2.82, 3.1, 31.39], [0.12, 5.47, 31.38], [2.87, 8.27, 31.35], [0.1, 0.28, 31.34], [1.34, 1.72, 30.27], [4.07, 6.86, 30.26], [2.01, 9.99, 30.02], [4.7, 9.29, 30.01], [4.16, 4.19, 30.01], [1.43, 4.41, 29.84], [3.93, 1.5, 29.89], [1.42, 7.24, 29.74], [2.62, 0.54, 28.99], [0.04, 8.02, 28.89], [0.11, 2.94, 28.89], [2.93, 5.62, 28.84], [1.48, 1.25, 27.75], [4.75, 6.68, 27.84], [3.78, 0.04, 27.83], [0.8, 9.04, 27.7]], "relaxed_positions_A": [[0.83, 4.21, 7.02], [4.55, 1.18, 7.02], [2.69, 2.7, 7.99], [5.39, 5.39, 8.01], [4.1, 4.54, 8.93], [1.29, 0.85, 8.93], [1.27, 3.49, 9.95], [4.12, 1.9, 9.95], [2.69, 5.39, 10.91], [5.39, 2.7, 10.9], [4.63, 3.95, 11.89], [0.76, 1.44, 11.89], [3.46, 1.42, 12.91], [1.93, 3.97, 12.91], [5.39, 5.39, 13.89], [2.7, 2.7, 13.89], [1.42, 1.93, 14.87], [3.97, 3.46, 14.87], [3.97, 0.76, 15.89], [1.42, 4.63, 15.89], [5.39, 2.7, 16.87], [2.7, 5.39, 16.87], [1.93, 1.27, 17.85], [3.46, 4.12, 17.85], [0.76, 4.12, 18.86], [4.63, 1.27, 18.86], [2.7, 2.7, 19.84], [5.39, 5.39, 19.84], [4.12, 4.63, 20.82], [1.27, 0.76, 20.82], [1.31, 3.4, 21.82], [4.05, 1.95, 21.91], [2.71, 5.42, 22.73], [5.38, 2.71, 22.8], [4.74, 4.06, 23.73], [0.64, 1.49, 23.9], [3.04, 1.53, 25.39], [2.27, 4.19, 24.83], [5.36, 10.71, 25.95], [2.34, 2.99, 26.1], [0.62, 3.28, 26.65], [3.42, 3.72, 27.33], [0.83, 9.61, 7.02], [4.55, 6.58, 7.02], [2.69, 8.09, 7.99], [5.39, 0.0, 8.01], [4.1, 9.93, 8.93], [1.29, 6.24, 8.93], [1.27, 8.88, 9.95], [4.12, 7.3, 9.95], [2.69, 0.0, 10.91], [5.39, 8.09, 10.9], [4.63, 9.35, 11.89], [0.76, 6.83, 11.89], [3.46, 6.82, 12.91], [1.93, 9.36, 12.91], [5.39, 10.78, 13.89], [2.7, 8.09, 13.89], [1.42, 7.33, 14.87], [3.97, 8.85, 14.87], [3.97, 6.15, 15.89], [1.42, 10.02, 15.89], [5.39, 8.09, 16.87], [2.7, 10.78, 16.87], [1.93, 6.66, 17.85], [3.46, 9.51, 17.85], [0.76, 9.51, 18.86], [4.63, 6.66, 18.86], [2.7, 8.09, 19.84], [5.39, 10.78, 19.84], [4.12, 10.02, 20.82], [1.27, 6.15, 20.82], [1.27, 8.85, 21.91], [4.23, 7.35, 21.8], [2.61, 0.03, 22.92], [5.39, 8.12, 22.9], [4.58, 9.48, 23.74], [0.86, 6.85, 23.85], [3.63, 6.95, 24.45], [1.69, 9.22, 24.84], [5.31, 5.48, 25.7], [2.64, 7.89, 25.6], [1.98, 6.61, 26.69], [3.83, 8.73, 26.5], [5.14, 9.25, 50.57], [2.44, 10.12, 50.57], [1.49, 7.12, 50.49], [4.19, 1.47, 50.49], [2.93, 5.77, 49.31], [0.23, 2.82, 49.31], [0.54, 8.24, 49.47], [3.24, 0.35, 49.47], [4.57, 7.29, 48.67], [1.87, 1.3, 48.67], [4.45, 4.46, 48.47], [1.76, 4.13, 48.47], [1.32, 9.31, 48.19], [4.01, 10.06, 48.19], [1.91, 6.79, 47.85], [4.61, 1.79, 47.85], [3.08, 3.1, 46.9], [0.39, 5.49, 46.9], [3.12, 8.32, 46.92], [0.42, 0.27, 46.93], [1.67, 1.74, 45.78], [4.37, 6.84, 45.78], [2.2, 9.99, 45.64], [4.9, 9.38, 45.65], [4.48, 4.1, 45.51], [1.78, 4.49, 45.51], [4.25, 1.26, 45.27], [1.56, 7.32, 45.27], [2.85, 0.42, 44.5], [0.15, 8.16, 44.51], [0.55, 3.04, 44.28], [3.25, 5.54, 44.28], [1.61, 1.09, 43.34], [4.3, 7.49, 43.34], [3.68, 10.24, 43.24], [0.98, 9.13, 43.24], [2.36, 3.74, 42.79], [5.05, 4.84, 42.8], [4.43, 2.1, 42.69], [1.73, 6.48, 42.69], [0.1, 0.15, 41.76], [2.79, 8.43, 41.76], [3.19, 2.77, 41.53], [0.49, 5.81, 41.53], [1.78, 1.93, 40.76], [4.48, 6.65, 40.76], [1.56, 9.9, 40.55], [4.26, 9.47, 40.55], [3.84, 3.96, 40.37], [1.14, 4.62, 40.36], [4.38, 1.44, 40.27], [1.69, 7.15, 40.27], [0.27, 8.52, 39.13], [2.96, 0.06, 39.13], [0.26, 2.83, 39.13], [2.96, 5.75, 39.13], [4.24, 7.15, 37.99], [1.54, 1.44, 37.99], [4.78, 4.62, 37.89], [2.09, 3.96, 37.89], [1.66, 9.47, 37.71], [4.36, 9.89, 37.71], [1.44, 6.66, 37.5], [4.14, 1.93, 37.5], [0.04, 5.81, 36.73], [2.73, 2.77, 36.73], [3.13, 8.44, 36.5], [0.43, 0.15, 36.5], [4.19, 6.49, 35.57], [1.49, 2.1, 35.57], [0.87, 4.85, 35.46], [3.56, 3.74, 35.46], [4.94, 9.13, 35.02], [2.24, 10.23, 35.02], [1.61, 7.49, 34.92], [4.31, 1.09, 34.92], [2.68, 5.54, 33.98], [5.37, 3.04, 33.98], [0.38, 8.17, 33.75], [3.07, 0.42, 33.76], [4.39, 7.28, 33.0], [1.69, 1.29, 32.99], [4.13, 4.48, 32.79], [1.42, 4.11, 32.76], [1.01, 9.38, 32.61], [3.72, 9.99, 32.6], [1.58, 6.86, 32.49], [4.27, 1.73, 32.52], [2.82, 3.1, 31.39], [0.12, 5.47, 31.38], [2.87, 8.27, 31.34], [0.09, 0.28, 31.33], [1.33, 1.72, 30.26], [4.08, 6.86, 30.25], [2.02, 9.99, 30.03], [4.7, 9.28, 30.0], [4.16, 4.2, 30.0], [1.44, 4.41, 29.83], [3.93, 1.5, 29.89], [1.42, 7.24, 29.74], [2.61, 0.54, 28.99], [0.04, 8.01, 28.89], [0.11, 2.94, 28.88], [2.94, 5.62, 28.83], [1.48, 1.25, 27.75], [4.76, 6.66, 27.84], [3.77, 0.03, 27.83], [0.8, 9.02, 27.7]], "largest_force_eV_per_A": 0.051}, "notes_on_the_results": {"warnings": ["The joined cell has rearranged, moving an atom of O in SrMoO₄ by 1.6 Å, and another search could end elsewhere."]}, "run_times": ["structure search with the learned potential PET-MAD and D3 (192 atoms): 642 s on 16 vCPUs (AMD EPYC).", "r²SCAN+rVV10 potentials and edges of a bulk crystal in our DFT code, 2 runs (12 to 36 atoms): 10 to 29 s each on 16 vCPUs (Intel Xeon).", "HSE06 band edges of a bulk crystal in our DFT code (12 atoms): 11 s on 16 vCPUs (AMD EPYC).", "HSE06 band edges of a bulk crystal in our DFT code (36 atoms): 14 s on 60 vCPUs (AMD EPYC).", "r²SCAN+rVV10 relaxation of a slab in our DFT code, 3 runs (84 to 192 atoms): 101 to 463 s each on 16 vCPUs (AMD EPYC, Intel Xeon).", "r²SCAN+rVV10 single point of a slab in our DFT code, 3 runs (84 to 192 atoms): 24 to 231 s each on 16 vCPUs (AMD EPYC, Intel Xeon)."]}